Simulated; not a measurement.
{"material": "R-3c Ga₂O₃(10-11) on P2₁/c La₂Si₂O₇(001)", "family": "junctions of semiconductors and insulators", "design": {"substrate": "La2Si2O7", "film": "Ga2O3 R-3c", "fit": 1}, "method": "One abrupt interface between two stoichiometric slabs in vacuum, at 0 K, with the film strained to the substrate. Indices are on the axes of each space group's standard setting. Each crystal was relaxed beforehand in r²SCAN+rVV10 in VASP. The learned potential PET-MAD ranked its faces and endings, and with D3 chose the arrangement, and but for magnetic metals and some other magnets set the film's thinning and inner displacements and each slab's far face, which DFT holds as they are. r²SCAN+rVV10 in our DFT code (PAW, 480 eV, dipole correction) relaxed up to 6 Å on each side of the interface, and the same atoms of each slab alone, for up to three pairs of endings. The values are those of the pair with the highest work of separation less the cost of its two cuts, which is the potential's less what the bare slabs gain in DFT. Band edges are those of the unstrained bulk crystals in HSE06, plus any spin–orbit shift from r²SCAN in VASP, lined up by the atoms' potentials in each slab's middle, and followed to the interface along any field there.", "check_against_measurements": {"summary": "The valence offsets were compared with published measurements on 103 pairs, whatever face was measured, and the conduction offsets on 40, many of them derived from measured gaps. They were 0.91 and 0.93 eV off (root mean square). Half of the valence offsets were within 0.38 eV, but 19 missed by over 1 eV, and the worst by 3.9 eV. Sorted afterwards, those with a face that is said to be made neutral by a partly filled plane, or with a warning of a field, did no better than predicting no change, and those with a gap of over 6 eV were about 1.2 eV off. The work and the dipole are unchecked. About a fifth of the library was added after this comparison: most of its magnets, ordered alloys and semimetals, every crystal of over 24 atoms, and those with Pr, Nd or a noble gas.", "properties": {"valence offset": {"bar": "missed, with a mean error in a change of 0.92 eV, against a bar of 0.35 and 1.76 for predicting no change", "least_change_taken_as_resolved": "0.95 eV"}, "conduction offset": {"bar": "missed, with a mean error in a change of 0.70 eV, against a bar of 0.35 and 1.42 for predicting no change", "least_change_taken_as_resolved": "0.95 eV"}}}, "known_limit": "Our DFT code often warns that a k-mesh, which is shifted off Γ, lacks the crystal's symmetry. For 107 bulk crystals with that warning, the HSE06 gaps were within 0.1 eV of VASP's. Its effect on the slabs is untested.", "warnings": ["Only those faces of La₂Si₂O₇ that have small cells were tried, so it may have one of lower energy.", "Nothing tests how far the two crystals would react in time, or whether this interface could be grown. Other faces, endings or oxygen contents can give very different values."], "caution": "Some of these results are doubtful; see the notes after them.", "substrate": {"formula": "La2Si2O7", "space_group": "P2_1/c", "lattice_lengths_A": [5.424, 8.746, 14.177], "face": "(001)", "cells_in_the_ending": 1, "outer_planes_before_relaxing": "LaO₂, SiO at 0.9 Å, LaO₂ at 2.1 Å, O₂ at 2.4 Å", "on_the_relaxed_bare_face": "each element's outermost atom lies at a depth of 0.0 Å for O, 1.0 Å for La and 1.1 Å for Si", "hse06_gap_eV": 6.95, "r2scan_rvv10_gap_without_spin_orbit_coupling_eV": 5.57, "spin_orbit_coupling_included": true, "bare_ionisation_energy_eV": 7.43, "bare_electron_affinity_eV": 0.48}, "film": {"formula": "Ga2O3", "space_group": "R-3c", "lattice_lengths_A": [4.985, 4.985, 13.421], "face": "(10-11)", "cells_in_the_ending": 1, "outer_planes_before_relaxing": "O, Ga at 0.4 Å, O at 0.8 Å, Ga at 1.2 Å", "on_the_relaxed_bare_face": "each element's outermost atom lies at a depth of 0.0 Å for O and 0.7 Å for Ga", "note": "The lattice lengths are the unstrained crystal's, and the bare levels the strained film's.", "hse06_gap_eV": 4.63, "r2scan_rvv10_gap_without_spin_orbit_coupling_eV": 3.53, "spin_orbit_coupling_included": true, "bare_ionisation_energy_eV": 9.0, "bare_electron_affinity_eV": 4.37}, "fit": "2 cells of Ga₂O₃(10-11) on 1 of La₂Si₂O₇(001), with [1-10-1] along [100], in 47.4 Å² and 156 atoms; the film is strained by +4.7% and −3.3% in the plane and −0.3% along its normal", "values": {"valence_offset_eV": -1.09, "conduction_offset_eV": -3.41, "work_of_separation_J_per_m2": 2.0, "shortest_distance_across_A": 1.8, "interface_dipole_eV": 0.48, "alignment": "staggered (type II), with the lower conduction edge in Ga₂O₃ and the higher valence edge in La₂Si₂O₇"}, "standard_errors": {}, "definitions": {"valence_offset_eV": "The film's valence edge less the substrate's.", "conduction_offset_eV": "The film's conduction edge less the substrate's.", "work_of_separation_J_per_m2": "The energy to part the interface into two relaxed slabs, with the film still strained.", "shortest_distance_across_A": "The shortest distance between an atom of the substrate and one of the film.", "interface_dipole_eV": "How far joining raises the film's levels against the substrate's, from where a common vacuum level puts them."}, "search": ["the learned potential PET-MAD, with D3's dispersion, relaxed 64 placings of 2 pairs of endings, and has a work of separation of 2.11 J/m² for this one", "La₂Si₂O₇ ends, before relaxing and in one cell of its face, in LaO₂, SiO at 0.9 Å, LaO₂ at 2.1 Å, O₂ at 2.4 Å", "Ga₂O₃ ends, before relaxing and in one cell of its face, in O, Ga at 0.4 Å, O at 0.8 Å, Ga at 1.2 Å"], "other_endings": ["in the same DFT with La₂Si₂O₇ ending in LaO, O at 0.4 Å, SiO at 1.2 Å, LaO₂ at 2.4 Å, which ranks 0.08 J/m² behind: valence offset −1.23 eV, conduction offset −3.54 eV, dipole +1.27 eV and work of separation 2.03 J/m², with a bare ionisation energy of 6.51 eV for La₂Si₂O₇ and Ga–O nearest across (its joined cell's furthest atom, of O, moved 2.41 Å; less sure, for a rearranged joined cell)"], "bonding": "shortest distance across 1.80 Å (Ga–O, the film's atom first); contacts within 1.17 times their covalent radii and 0.7 Å of both atoms' shortest: Ga–O 4.2 per nm² at 1.80–1.93 Å, O–La 10.5 per nm² at 2.43–3.09 Å", "structure": {"cell_A": [[5.424, 0.0, 0.0], [0.0, 8.746, 0.0], [0.0, 0.0, 51.84]], "symbols": "O O La Si O O La O O O Si Si O O O La O O Si La O O O O La Si O O La O O O Si Si O O O La O O Si La O O O O La Si O O La O O O Si Si O O O La O O Si La O O O Ga O Ga O O Ga O Ga O O Ga O Ga O O Ga O Ga O O Ga O Ga O O Ga O Ga O O Ga O Ga O O Ga O Ga O O Ga O Ga O O Ga O Ga O O Ga O Ga O O Ga O Ga O O Ga O Ga O O Ga O Ga O O Ga O Ga O O Ga O Ga O O Ga O Ga O O Ga O Ga O", "substrate_atoms": 66, "positions_from_the_learned_potential_A": [[0.54, 3.92, 7.29], [3.5, 3.25, 6.67], [1.68, 2.15, 7.21], [4.41, 4.22, 7.61], [4.05, 5.78, 7.65], [1.25, 6.98, 8.82], [4.32, 7.54, 8.9], [0.1, 1.23, 8.88], [4.15, 3.62, 9.16], [2.94, 1.24, 9.12], [4.28, 2.06, 9.58], [1.47, 6.64, 10.36], [2.85, 7.35, 10.86], [1.41, 5.08, 10.83], [0.22, 7.45, 11.09], [1.46, 0.93, 11.13], [4.53, 1.91, 11.17], [1.96, 2.87, 12.26], [1.58, 4.43, 12.32], [4.2, 7.08, 13.01], [2.81, 5.11, 13.14], [0.22, 4.67, 13.2], [2.73, 0.29, 13.3], [0.14, 0.74, 13.37], [4.17, 2.7, 13.49], [1.37, 0.06, 14.18], [0.98, 7.25, 14.24], [3.78, 6.43, 15.31], [1.49, 5.32, 15.36], [2.77, 3.1, 15.5], [1.54, 0.69, 15.67], [0.18, 3.02, 15.76], [1.55, 2.23, 16.18], [4.07, 6.52, 16.89], [0.01, 5.73, 17.32], [4.07, 8.06, 17.4], [2.84, 5.65, 17.57], [4.12, 3.43, 17.71], [1.83, 2.32, 17.76], [4.63, 1.5, 18.83], [4.24, 8.68, 18.89], [1.44, 6.04, 19.58], [0.05, 8.01, 19.71], [2.88, 8.45, 19.77], [5.39, 4.08, 19.87], [2.8, 3.64, 19.93], [1.41, 1.67, 20.06], [4.04, 4.3, 20.77], [3.66, 5.86, 20.81], [1.03, 6.66, 21.85], [4.16, 7.86, 21.91], [5.39, 1.3, 21.86], [4.18, 3.65, 22.25], [2.86, 1.3, 22.47], [4.27, 2.1, 22.79], [1.25, 6.71, 23.44], [2.74, 7.17, 23.87], [0.7, 5.37, 24.17], [0.18, 7.82, 23.99], [1.5, 1.12, 24.57], [4.73, 1.91, 24.3], [1.97, 3.22, 25.03], [1.18, 4.49, 25.46], [4.18, 6.74, 25.76], [2.04, 5.53, 26.41], [5.14, 4.35, 26.23], [2.47, 4.02, 45.17], [2.82, 2.4, 44.5], [4.99, 5.02, 44.39], [0.39, 0.87, 43.96], [4.55, 2.29, 43.77], [1.55, 2.65, 42.97], [0.02, 3.8, 42.9], [0.65, 0.08, 42.24], [2.94, 2.58, 41.69], [0.58, 5.07, 41.53], [4.85, 2.71, 41.05], [5.17, 0.86, 40.71], [2.08, 3.29, 40.19], [0.05, 3.98, 39.78], [1.2, 0.78, 39.43], [1.17, 5.45, 38.99], [2.32, 2.25, 38.65], [0.3, 2.96, 38.18], [5.38, 1.0, 37.75], [0.27, 7.88, 37.38], [1.88, 1.16, 36.94], [4.91, 3.66, 36.58], [4.56, 1.7, 36.15], [2.55, 2.41, 35.68], [0.99, 3.58, 35.33], [0.96, 8.25, 34.9], [4.82, 0.68, 34.55], [0.09, 5.76, 34.08], [5.17, 3.8, 33.65], [0.06, 1.93, 33.29], [1.67, 3.96, 32.84], [1.93, 2.07, 32.5], [4.32, 4.51, 32.13], [5.0, 0.76, 31.47], [0.72, 6.4, 31.26], [0.7, 2.26, 30.77], [4.59, 3.47, 30.63], [5.04, 8.51, 29.79], [2.22, 2.35, 29.52], [5.27, 4.59, 29.36], [4.13, 2.26, 28.52], [2.34, 5.16, 28.31], [1.65, 3.21, 27.93], [5.26, 3.51, 27.83], [0.04, 8.69, 26.9], [5.19, 8.39, 45.17], [0.1, 6.77, 44.5], [2.27, 0.64, 44.39], [3.1, 5.24, 43.96], [1.84, 6.66, 43.77], [4.26, 7.02, 42.97], [2.73, 8.18, 42.9], [3.36, 4.45, 42.24], [0.23, 6.95, 41.69], [3.29, 0.69, 41.53], [2.14, 7.08, 41.05], [2.46, 5.23, 40.71], [4.79, 7.66, 40.19], [2.76, 8.35, 39.78], [3.91, 5.15, 39.43], [3.88, 1.08, 38.99], [5.04, 6.62, 38.65], [3.02, 7.33, 38.18], [2.67, 5.37, 37.75], [2.98, 3.5, 37.38], [4.6, 5.53, 36.94], [2.2, 8.04, 36.58], [1.85, 6.07, 36.15], [5.26, 6.78, 35.68], [3.7, 7.96, 35.33], [3.67, 3.88, 34.9], [2.11, 5.05, 34.55], [2.8, 1.39, 34.08], [2.46, 8.17, 33.65], [2.77, 6.31, 33.29], [4.38, 8.33, 32.84], [4.68, 6.46, 32.54], [1.6, 0.11, 32.03], [2.29, 5.23, 31.61], [3.45, 1.99, 31.18], [3.41, 6.67, 30.85], [1.91, 7.81, 30.5], [2.66, 4.24, 30.01], [4.91, 6.48, 29.59], [2.34, 0.41, 29.18], [1.31, 6.73, 28.8], [4.15, 0.43, 28.15], [2.93, 8.7, 26.62], [1.57, 8.2, 27.7], [3.82, 6.37, 28.08]], "relaxed_positions_A": [[0.54, 3.92, 7.29], [3.5, 3.25, 6.67], [1.68, 2.15, 7.21], [4.41, 4.22, 7.61], [4.05, 5.78, 7.65], [1.25, 6.98, 8.82], [4.32, 7.54, 8.9], [0.1, 1.23, 8.88], [4.15, 3.62, 9.16], [2.94, 1.24, 9.12], [4.28, 2.06, 9.58], [1.47, 6.64, 10.36], [2.85, 7.35, 10.86], [1.41, 5.08, 10.83], [0.22, 7.45, 11.09], [1.46, 0.93, 11.13], [4.53, 1.91, 11.17], [1.96, 2.87, 12.26], [1.58, 4.43, 12.32], [4.2, 7.08, 13.01], [2.81, 5.11, 13.14], [0.22, 4.67, 13.2], [2.73, 0.29, 13.3], [0.14, 0.74, 13.37], [4.17, 2.7, 13.49], [1.37, 0.06, 14.18], [0.98, 7.25, 14.24], [3.78, 6.43, 15.31], [1.49, 5.32, 15.36], [2.77, 3.1, 15.5], [1.54, 0.69, 15.67], [0.18, 3.02, 15.76], [1.55, 2.23, 16.18], [4.07, 6.52, 16.89], [0.01, 5.73, 17.32], [4.07, 8.06, 17.4], [2.84, 5.65, 17.57], [4.12, 3.43, 17.71], [1.83, 2.32, 17.76], [4.63, 1.5, 18.83], [4.24, 8.68, 18.89], [1.44, 6.04, 19.58], [0.05, 8.01, 19.71], [2.88, 8.45, 19.77], [5.39, 4.08, 19.87], [2.8, 3.64, 19.93], [1.41, 1.67, 20.06], [4.04, 4.29, 20.77], [3.65, 5.86, 20.85], [1.02, 6.68, 21.88], [4.16, 7.87, 21.88], [5.44, 1.29, 21.97], [4.19, 3.65, 22.26], [2.89, 1.3, 22.48], [4.3, 2.11, 22.82], [1.23, 6.72, 23.46], [2.71, 7.18, 23.9], [0.69, 5.36, 24.2], [0.15, 7.8, 24.04], [1.48, 1.12, 24.48], [4.72, 1.96, 24.35], [1.95, 3.2, 25.1], [1.15, 4.49, 25.49], [4.17, 6.73, 25.74], [2.0, 5.54, 26.45], [5.11, 4.36, 26.27], [2.46, 4.0, 45.2], [2.8, 2.38, 44.53], [4.97, 4.99, 44.42], [0.37, 0.85, 43.99], [4.54, 2.27, 43.81], [1.53, 2.62, 43.0], [0.0, 3.78, 42.93], [0.63, 0.06, 42.27], [2.93, 2.56, 41.72], [0.56, 5.04, 41.56], [4.84, 2.69, 41.08], [5.15, 0.84, 40.74], [2.06, 3.27, 40.22], [0.03, 3.96, 39.81], [1.18, 0.76, 39.46], [1.15, 5.43, 39.03], [2.31, 2.23, 38.68], [0.29, 2.94, 38.21], [5.36, 0.97, 37.78], [0.25, 7.85, 37.41], [1.87, 1.13, 36.97], [4.9, 3.64, 36.61], [4.55, 1.68, 36.18], [2.53, 2.39, 35.71], [0.97, 3.56, 35.36], [0.94, 8.23, 34.93], [4.81, 0.66, 34.58], [0.07, 5.74, 34.11], [5.15, 3.78, 33.68], [0.04, 1.91, 33.32], [1.66, 3.93, 32.88], [1.91, 2.04, 32.51], [4.31, 4.49, 32.16], [4.96, 0.73, 31.47], [0.71, 6.38, 31.3], [0.68, 2.24, 30.81], [4.55, 3.44, 30.65], [5.0, 8.49, 29.82], [2.19, 2.33, 29.53], [5.26, 4.58, 29.4], [4.12, 2.25, 28.57], [2.32, 5.14, 28.32], [1.62, 3.21, 27.98], [5.23, 3.52, 27.86], [0.04, 8.66, 26.94], [5.17, 8.37, 45.2], [0.09, 6.75, 44.53], [2.26, 0.62, 44.42], [3.08, 5.22, 43.99], [1.82, 6.64, 43.81], [4.25, 7.0, 43.0], [2.72, 8.15, 42.93], [3.34, 4.43, 42.27], [0.22, 6.93, 41.72], [3.27, 0.67, 41.56], [2.13, 7.06, 41.08], [2.44, 5.21, 40.74], [4.77, 7.64, 40.22], [2.74, 8.33, 39.81], [3.89, 5.13, 39.46], [3.86, 1.05, 39.03], [5.02, 6.6, 38.68], [3.0, 7.31, 38.21], [2.65, 5.35, 37.78], [2.97, 3.48, 37.41], [4.58, 5.51, 36.97], [2.18, 8.01, 36.61], [1.84, 6.05, 36.18], [5.24, 6.76, 35.71], [3.68, 7.93, 35.36], [3.65, 3.86, 34.93], [2.09, 5.03, 34.58], [2.79, 1.37, 34.11], [2.44, 8.15, 33.68], [2.75, 6.28, 33.32], [4.37, 8.31, 32.88], [4.65, 6.44, 32.55], [1.59, 0.09, 32.06], [2.26, 5.21, 31.62], [3.43, 1.97, 31.23], [3.4, 6.65, 30.89], [1.91, 7.79, 30.52], [2.65, 4.21, 30.04], [4.9, 6.46, 29.6], [2.32, 0.4, 29.21], [1.31, 6.72, 28.86], [4.14, 0.43, 28.15], [2.93, 8.69, 26.67], [1.57, 8.17, 27.71], [3.8, 6.34, 28.11]], "largest_force_eV_per_A": 0.072}, "notes_on_the_results": {"warnings": ["The joined cell has rearranged, moving an atom of O in Ga₂O₃ by 2.3 Å, and another search could end elsewhere."]}, "run_times": ["structure search with the learned potential PET-MAD and D3 (156 atoms): 649 s on 16 vCPUs (AMD EPYC).", "r²SCAN+rVV10 potentials and edges of a bulk crystal in our DFT code, 2 runs (10 to 44 atoms): 5 to 11 s each on 16 vCPUs (AMD EPYC).", "HSE06 band edges of a bulk crystal in our DFT code (44 atoms): 19 s on 60 vCPUs (AMD EPYC).", "HSE06 band edges of a bulk crystal in our DFT code (10 atoms): 7 s on 16 vCPUs (AMD EPYC).", "r²SCAN+rVV10 relaxation of a slab in our DFT code, 6 runs (66 to 156 atoms): 89 to 1,296 s each on 16 vCPUs (Intel Xeon).", "r²SCAN+rVV10 single point of a slab in our DFT code, 5 runs (66 to 156 atoms): 68 to 243 s each on 16 vCPUs (Intel Xeon)."]}